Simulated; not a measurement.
{"formula": "RaSr3Br8", "space_group": "I4/mmm", "property": "Bader charges", "method": {"name": "r²SCAN+rVV10, with Bader's analysis of the density", "program": "our DFT code", "known_error": "In our tests on over 100 crystals, our DFT code's and VASP's mean charges of an element differed by 0.01 e in the median, and by about 0.3 e at most, in perchlorates, where our DFT code's match a calculation with all the electrons."}, "notes": ["A Bader charge is not an oxidation state: in a salt it's usually smaller, and in an alloy it also counts how the atoms share the space.", "Our own script averages the atoms' charges, and gives any maximum of the density on a bond between two like atoms of a non-metal or metalloid to those atoms.", "The values leave out spin–orbit coupling.", "The remaining notes are on the crystal's structure and ground state.", "Nearly all the compounds of Ra from which the hull is built are copies of like elements' compounds, so a missing competing phase is likelier than usual.", "The gap of a halide in r²SCAN+rVV10 is typically 25 to 35% too narrow, by our tests."], "structure": {"cell": {"a": 7.485, "c": 14.949}, "sites": [["Ra", "2a", 0, 0, 0], ["Sr", "2b", 0, 0, 0.5], ["Sr", "4d", 0, 0.5, 0.25], ["Br", "16m", 0.2424, 0.2424, 0.3714]], "relaxed_in": "r²SCAN+rVV10", "starting_structure": "a guess, made by putting other elements into another crystal's structure, with its cell estimated from like compounds, by learned potentials and a fit to DFT's volumes"}, "values": {"mean_charges_e": {"Ra": 1.6, "Sr": 1.63, "Br": -0.81}, "mean_basin_volumes_Å3": {"Ra": 30.6, "Sr": 20.0, "Br": 39.2}}, "ground_state": {"method": "r²SCAN+rVV10", "program": "our DFT code", "energy_above_hull_meV_per_atom": 33, "magnetic_order": "none"}, "notes_on_the_results": {"notes": ["The basins leave out 3% of the cell, where the density is under 0.001 electrons per bohr³."]}, "run_times": {"this_property": ["Our DFT code, r²SCAN+rVV10 single point with Bader charges (12 atoms, 5×5×5 k-mesh): 26 s on 4 vCPUs (AMD EPYC)."]}}